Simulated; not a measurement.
{"series": "Ordered monolayers: R = 1H,1H,2H,2H-perfluorohexyl; bare Co(0001); 3.81 molecules per nm²", "what_changes": "the head", "about": "These values are gathered from the members' own records, and the series may have further members that aren't given here. A pair of members is compared in the methods that have both. The methods disagree on it if two put it in opposite orders, each by more than any stated margin, and it's otherwise too close to tell if one is within that margin. Signs are counted likewise. A percentage is null where the mean size is within the margin. Agreement between methods doesn't show that they're right.", "quantities": [{"quantity": "the energy of the equation, per molecule, in eV", "methods_and_checks": ["Plane-wave PAW DFT in VASP 6.6.1, at 0 K with no vibrations. rev-vdW-DF2 relaxed the structures, and r²SCAN+rVV10, optB88-vdW and BEEF-vdW are single points on those. These calculations missed our marks against measured monolayers, as their changes of work function are off by 69 to 87%, mostly too negative, and their energies are unchecked. A second, harder search of 55 random layers found a packing over 0.1 eV lower for 3 of them, by up to 0.3 eV (16%). It moved their changes of work function, which depend strongly on the packing, by about 0.14 eV (12%) on average, and by up to 1.6 eV."], "members": [{"member": "R–COOH → RCOO* + ½ H₂", "rev-vdW-DF2": -1.4, "r²SCAN+rVV10": -1.59, "optB88-vdW": -1.78, "BEEF-vdW": -1.18}, {"member": "R–PO(OH)₂ → RPO₃H* + ½ H₂", "rev-vdW-DF2": -2.13, "r²SCAN+rVV10": -2.42, "optB88-vdW": -2.54, "BEEF-vdW": -1.67}, {"member": "R–SH → RS* + ½ H₂", "rev-vdW-DF2": -2.13, "r²SCAN+rVV10": -2.24, "optB88-vdW": -2.35, "BEEF-vdW": -1.77}], "agreement": {"margin": 0.1, "all methods": {"on_each_member's_sign": {"agree": 3, "disagree": 0}, "on_each_pair's_order": {"agree": 2, "disagree": 0, "too_close_to_tell": 1}}, "r²SCAN+rVV10 against rev-vdW-DF2": {"on_each_member's_sign": {"agree": 3, "disagree": 0}, "on_each_pair's_order": {"agree": 2, "disagree": 0, "too_close_to_tell": 1}, "mean_difference": -0.197, "mean_absolute_difference_as_percent_of_the_mean_size": 10.4, "mean_absolute_difference_in_changes_between_members_as_percent_of_their_mean_size": 24.7}, "optB88-vdW against rev-vdW-DF2": {"on_each_member's_sign": {"agree": 3, "disagree": 0}, "on_each_pair's_order": {"agree": 2, "disagree": 0, "too_close_to_tell": 1}, "mean_difference": -0.337, "mean_absolute_difference_as_percent_of_the_mean_size": 17.8, "mean_absolute_difference_in_changes_between_members_as_percent_of_their_mean_size": 26.0}, "BEEF-vdW against rev-vdW-DF2": {"on_each_member's_sign": {"agree": 3, "disagree": 0}, "on_each_pair's_order": {"agree": 2, "disagree": 0, "too_close_to_tell": 1}, "mean_difference": 0.347, "mean_absolute_difference_as_percent_of_the_mean_size": 18.4, "mean_absolute_difference_in_changes_between_members_as_percent_of_their_mean_size": 32.9}}}, {"quantity": "the change of work function, in eV", "methods_and_checks": ["Plane-wave PAW DFT in VASP 6.6.1, at 0 K with no vibrations. rev-vdW-DF2 relaxed the structures, and r²SCAN+rVV10, optB88-vdW and BEEF-vdW are single points on those. These calculations missed our marks against measured monolayers, as their changes of work function are off by 69 to 87%, mostly too negative, and their energies are unchecked. A second, harder search of 55 random layers found a packing over 0.1 eV lower for 3 of them, by up to 0.3 eV (16%). It moved their changes of work function, which depend strongly on the packing, by about 0.14 eV (12%) on average, and by up to 1.6 eV."], "members": [{"member": "R–COOH → RCOO* + ½ H₂", "rev-vdW-DF2": 0.57, "r²SCAN+rVV10": 0.53, "optB88-vdW": 0.64, "BEEF-vdW": 0.77}, {"member": "R–PO(OH)₂ → RPO₃H* + ½ H₂", "rev-vdW-DF2": -0.32, "r²SCAN+rVV10": -0.37, "optB88-vdW": -0.26, "BEEF-vdW": -0.11}, {"member": "R–SH → RS* + ½ H₂", "rev-vdW-DF2": 0.34, "r²SCAN+rVV10": 0.3, "optB88-vdW": 0.39, "BEEF-vdW": 0.55}], "agreement": {"margin": 0.3, "all methods": {"on_each_member's_sign": {"agree": 1, "disagree": 0, "too_close_to_tell": 2}, "on_each_pair's_order": {"agree": 2, "disagree": 0, "too_close_to_tell": 1}}, "r²SCAN+rVV10 against rev-vdW-DF2": {"on_each_member's_sign": {"agree": 2, "disagree": 0, "too_close_to_tell": 1}, "on_each_pair's_order": {"agree": 2, "disagree": 0, "too_close_to_tell": 1}, "mean_difference": -0.0433, "mean_absolute_difference_as_percent_of_the_mean_size": 10.6, "mean_absolute_difference_in_changes_between_members_as_percent_of_their_mean_size": 1.1}, "optB88-vdW against rev-vdW-DF2": {"on_each_member's_sign": {"agree": 2, "disagree": 0, "too_close_to_tell": 1}, "on_each_pair's_order": {"agree": 2, "disagree": 0, "too_close_to_tell": 1}, "mean_difference": 0.06, "mean_absolute_difference_as_percent_of_the_mean_size": 14.6, "mean_absolute_difference_in_changes_between_members_as_percent_of_their_mean_size": 2.2}, "BEEF-vdW against rev-vdW-DF2": {"on_each_member's_sign": {"agree": 2, "disagree": 0, "too_close_to_tell": 1}, "on_each_pair's_order": {"agree": 2, "disagree": 0, "too_close_to_tell": 1}, "mean_difference": 0.207, "mean_absolute_difference_as_percent_of_the_mean_size": 50.4, "mean_absolute_difference_in_changes_between_members_as_percent_of_their_mean_size": 1.1}}}]}